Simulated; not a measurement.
{"material": "Fm-3m TaC(100) on Fm-3m HfO₂(111)", "family": "metals on semiconductors and insulators", "design": {"substrate": "HfO2 Fm-3m", "film": "TaC", "fit": 1}, "method": "One abrupt interface between two stoichiometric slabs in vacuum, at 0 K, with the film strained to the substrate. Indices are on the axes of each space group's standard setting. Each crystal was relaxed beforehand in r²SCAN+rVV10 in VASP. The learned potential PET-MAD ranked its faces and endings, and with D3 chose the arrangement, and but for magnetic metals and some other magnets set the film's thinning and inner displacements and each slab's far face, which DFT holds as they are. r²SCAN+rVV10 in our DFT code (PAW, 480 eV, dipole correction) relaxed up to 6 Å on each side of the interface, and the same atoms of each slab alone, for up to three pairs of endings. The values are those of the pair with the highest work of separation less the cost of its two cuts, which is the potential's less what the bare slabs gain in DFT. Band edges are those of the unstrained bulk crystals in HSE06, plus any spin–orbit shift from r²SCAN in VASP, lined up by the atoms' potentials in each slab's middle, and followed to the interface along any field there.", "check_against_measurements": {"summary": "The barriers were compared with published measurements on 249 pairs, whatever face was measured and with a pair's two barriers related by its measured gap, and were 0.45 eV off for electrons and 0.53 for holes (root mean square), with the largest misses on wide gaps. Their differences between two substrates under one metal beat predicting none, though for electrons only narrowly without the gaps of over 5 eV, but those between two metals on one substrate didn't: they were 0.44 eV off against 0.38, though 70% of those measured at 0.2 eV or more had the right sign. The works were compared with those of 62 pairs, mostly from liquid drops on ceramics or glass and then raised by 28% (the median by which the solid metals' calculated surface energies exceed their liquids' measured surface tensions), and were 0.76 J/m² too high on average, most of all on nitrides, SiC and diamond, and their differences were worse than predicting none (1.04 against 0.54 J/m²). The dipole is unchecked. Where two metals' barriers were calculated to differ by 0.65 eV or more, the measured difference was typically a third of that, so a ranking of metals is the calculation's, and may not hold in real contacts. The 25 electron barriers that were calculated at 0.6 eV or less, with 1.5 eV or more for holes, were 0.5 eV too low on average. About a fifth of the library was added after this comparison: most of its magnets, ordered alloys and semimetals, every crystal of over 24 atoms, and those with Pr, Nd or a noble gas. Eleven electron barriers with those metals, seven of them Cr's, were then 0.77 eV off, or 0.43 without Cr on BN, which was 2.2 eV too low. Three more were stopped unfinished.", "properties": {"electron barrier": {"bar": "missed, with an error in a change of substrate of 0.63 eV, against a bar of 0.40 and 1.31 for predicting no change", "least_change_taken_as_resolved": "0.65 eV"}, "hole barrier": {"bar": "missed, with an error in a change of substrate of 0.80 eV, against a bar of 0.40 and 1.71 for predicting no change", "least_change_taken_as_resolved": "0.8 eV"}}, "failed": {"a barrier's change between two metals on one substrate": "an error of 0.44 eV, against a bar of 0.40 and 0.38 for predicting no change", "work of separation": "an error in a change of 1.04 J/m², against a bar of 0.45 and 0.54 for predicting no change"}}, "warnings": ["Nothing tests how far the two crystals would react in time, or whether this interface could be grown. Other faces, endings or oxygen contents can give very different values."], "caution": "Some of these results are doubtful; see the notes after them.", "substrate": {"formula": "HfO2", "space_group": "Fm-3m", "lattice_lengths_A": [5.038, 5.038, 5.038], "face": "(111)", "cells_in_the_ending": 1, "outer_planes_before_relaxing": "O, Hf at 0.7 Å, O at 1.5 Å, O at 2.9 Å", "on_the_relaxed_bare_face": "each element's outermost atom lies at a depth of 0.0 Å for O and 0.8 Å for Hf", "hse06_gap_eV": 5.43, "r2scan_rvv10_gap_without_spin_orbit_coupling_eV": 4.29, "spin_orbit_coupling_included": true, "bare_ionisation_energy_eV": 7.87, "bare_electron_affinity_eV": 2.43}, "film": {"formula": "TaC", "space_group": "Fm-3m", "lattice_lengths_A": [4.455, 4.455, 4.455], "face": "(100)", "cells_in_the_ending": 1, "outer_planes_before_relaxing": "TaC, TaC at 2.2 Å", "on_the_relaxed_bare_face": "each element's outermost atom lies at a depth of 0.0 Å for C and 0.2 Å for Ta", "note": "The lattice lengths are the unstrained crystal's, and the bare levels the strained film's.", "bare_work_function_eV": 3.6}, "fit": "8 cells of TaC(100) on 7 of HfO₂(111), with [01-1] along [1-21], in 76.9 Å² and 243 atoms; the film is strained by −1.1% and −2.1% in the plane and +0.6% along its normal", "values": {"electron_barrier_eV": 1.02, "hole_barrier_eV": 4.41, "work_of_separation_J_per_m2": 1.38, "shortest_distance_across_A": 2.04, "interface_dipole_eV": 0.14}, "standard_errors": {}, "definitions": {"electron_barrier_eV": "The substrate's conduction edge less the Fermi level.", "hole_barrier_eV": "The Fermi level less the substrate's valence edge.", "work_of_separation_J_per_m2": "The energy to part the interface into two relaxed slabs, with the film still strained.", "shortest_distance_across_A": "The shortest distance between an atom of the substrate and one of the film.", "interface_dipole_eV": "How far joining raises the film's levels against the substrate's, from where a common vacuum level puts them."}, "search": ["the learned potential PET-MAD, with D3's dispersion, relaxed 32 placings, and has a work of separation of 1.57 J/m² for this one", "HfO₂ ends, before relaxing and in one cell of its face, in O, Hf at 0.7 Å, O at 1.5 Å, O at 2.9 Å", "TaC ends, before relaxing and in one cell of its face, in TaC, TaC at 2.2 Å"], "other_endings": [], "bonding": "shortest distance across 2.04 Å (Ta–O, the film's atom first); contacts within 1.17 times their covalent radii and 0.7 Å of both atoms' shortest: Ta–O 7.8 per nm² at 2.04–2.44 Å, C–Hf 3.9 per nm² at 2.38–2.69 Å, Ta–Hf 1.3 per nm² at 3.50 Å", "structure": {"cell_A": [[0.0, 6.17, 0.0], [-12.468, -3.085, 0.0], [0.0, 0.0, 46.08]], "symbols": "O Hf O O Hf O O Hf O O Hf O O Hf O O Hf O O Hf O O Hf O O Hf O O Hf O O Hf O O Hf O O Hf O O Hf O O Hf O O Hf O O Hf O O Hf O O Hf O O Hf O O Hf O O Hf O O Hf O O Hf O O Hf O O Hf O O Hf O O Hf O O Hf O O Hf O O Hf O O Hf O O Hf O O Hf O O Hf O O Hf O O Hf O O Hf O O Hf O O Hf O O Hf O O Hf O O Hf O O Hf O O Hf O O Hf O O Hf O O Hf O O Hf O Ta C Ta C Ta C Ta C Ta C Ta C Ta C Ta C Ta C Ta C Ta C Ta C Ta C Ta C Ta C Ta C Ta C Ta C Ta C Ta C Ta C Ta C Ta C Ta C Ta C Ta C Ta C Ta C Ta C Ta C Ta C Ta C Ta C Ta C Ta C Ta C Ta C Ta C Ta C Ta C Ta C Ta C Ta C Ta C Ta C Ta C Ta C Ta C", "substrate_atoms": 147, "positions_from_the_learned_potential_A": [[-10.69, 2.06, 6.77], [-10.69, -0.01, 7.56], [-8.9, 1.03, 8.3], [-10.69, -0.0, 9.7], [-8.91, 1.03, 10.44], [-10.69, 2.06, 11.17], [-8.91, 1.03, 12.64], [-10.69, 2.06, 13.36], [-10.69, 0.0, 14.09], [-10.69, 2.06, 15.54], [-10.69, -0.0, 16.27], [-8.91, 1.03, 17.0], [-10.69, -0.0, 18.45], [-8.91, 1.03, 19.18], [-10.69, 2.06, 19.91], [-8.91, 1.06, 21.42], [-10.71, 2.03, 22.06], [-10.64, -0.01, 22.85], [-10.7, 2.17, 24.15], [-10.74, -0.02, 24.96], [-9.74, 1.3, 26.11], [-7.12, 2.06, 6.77], [-7.13, -0.01, 7.56], [-5.34, 1.03, 8.3], [-7.12, -0.0, 9.7], [-5.35, 1.03, 10.44], [-7.12, 2.06, 11.17], [-5.34, 1.03, 12.64], [-7.12, 2.06, 13.36], [-7.12, 0.0, 14.09], [-7.12, 2.06, 15.54], [-7.12, 0.0, 16.27], [-5.34, 1.03, 17.0], [-7.12, 0.0, 18.45], [-5.34, 1.03, 19.18], [-7.12, 2.06, 19.91], [-5.34, 1.03, 21.33], [-7.13, 2.07, 22.01], [-7.1, 0.07, 22.87], [-7.35, 1.82, 24.98], [-6.97, -0.18, 24.93], [-5.23, 0.84, 25.67], [-8.9, -1.03, 6.77], [-8.91, 3.08, 7.56], [-7.12, 4.11, 8.3], [-8.91, 3.08, 9.7], [-7.13, 4.11, 10.44], [-8.91, -1.03, 11.17], [-7.12, 4.11, 12.64], [-8.91, -1.03, 13.36], [-8.91, 3.09, 14.09], [-8.91, -1.03, 15.54], [-8.91, 3.09, 16.27], [-7.12, 4.11, 17.0], [-8.91, 3.09, 18.45], [-7.12, 4.11, 19.18], [-8.91, -1.03, 19.91], [-7.06, 4.12, 21.42], [-8.91, -1.03, 22.12], [-8.68, 3.14, 23.03], [-8.88, -0.89, 24.42], [-8.97, 3.05, 25.13], [-7.03, 4.14, 25.88], [-3.56, 2.06, 6.77], [-3.57, -0.01, 7.56], [-1.78, 1.03, 8.3], [-3.56, -0.0, 9.7], [-1.79, 1.03, 10.44], [-3.56, 2.06, 11.17], [-1.78, 1.03, 12.64], [-3.56, 2.06, 13.36], [-3.56, 0.0, 14.09], [-3.56, 2.06, 15.54], [-3.56, 0.0, 16.27], [-1.78, 1.03, 17.0], [-3.56, 0.0, 18.45], [-1.78, 1.03, 19.18], [-3.56, 2.06, 19.91], [-1.81, 1.07, 21.41], [-3.57, 2.06, 22.13], [-3.59, -0.01, 22.8], [-3.35, 1.9, 24.45], [-3.67, -0.19, 24.86], [-1.19, 1.23, 26.04], [-5.34, -1.03, 6.77], [-5.35, 3.08, 7.56], [-3.56, 4.11, 8.3], [-5.34, 3.08, 9.7], [-3.57, 4.11, 10.44], [-5.34, -1.03, 11.17], [-3.56, 4.11, 12.64], [-5.34, -1.03, 13.36], [-5.34, 3.09, 14.09], [-5.34, -1.03, 15.54], [-5.34, 3.09, 16.27], [-3.56, 4.11, 17.0], [-5.34, 3.09, 18.45], [-3.56, 4.11, 19.18], [-5.34, -1.03, 19.91], [-3.69, 4.06, 21.47], [-5.36, -0.93, 21.98], [-5.46, 2.64, 23.16], [-5.33, -1.22, 24.14], [-5.38, 2.87, 25.21], [-3.69, 4.09, 25.86], [-12.47, -1.03, 6.77], [-0.0, 6.16, 7.56], [-10.69, -2.06, 8.3], [-12.47, 3.08, 9.7], [-10.69, -2.06, 10.44], [-0.0, 2.06, 11.17], [-10.69, -2.06, 12.64], [0.0, 2.06, 13.36], [-0.0, 0.0, 14.09], [0.0, 2.06, 15.54], [-0.0, 0.0, 16.27], [-10.69, -2.06, 17.0], [-0.0, 0.0, 18.45], [-10.69, -2.06, 19.18], [0.0, 2.06, 19.91], [-10.64, -2.09, 21.47], [-0.02, 2.05, 22.06], [-0.08, -0.01, 22.82], [-12.46, -0.98, 24.19], [-12.45, 3.06, 24.96], [-10.65, -1.98, 25.88], [-1.78, 5.14, 6.77], [-1.78, 3.08, 7.56], [-12.47, 1.03, 8.3], [-1.78, 3.08, 9.7], [-0.01, 4.11, 10.44], [-1.78, 5.14, 11.17], [-0.0, 4.11, 12.64], [-1.78, 5.14, 13.36], [-1.78, 3.09, 14.09], [-1.78, 5.14, 15.54], [-1.78, 3.09, 16.27], [-0.0, 4.11, 17.0], [-1.78, 3.09, 18.45], [0.0, 4.11, 19.18], [-1.78, 5.14, 19.91], [-12.46, 1.02, 21.41], [-1.78, 5.15, 22.07], [-1.82, 3.16, 22.89], [-1.81, 5.22, 24.36], [-1.74, 3.04, 25.04], [-0.11, 4.18, 25.85], [-5.44, 2.73, 39.08], [-3.88, 4.27, 39.31], [-3.88, 1.18, 36.93], [-5.44, 2.72, 37.01], [-5.44, 2.72, 34.75], [-7.0, 1.18, 34.75], [-3.88, 1.18, 32.47], [-5.44, 2.72, 32.52], [-5.44, 2.78, 30.28], [-3.89, 1.18, 30.27], [-3.91, 1.16, 28.23], [-5.44, 2.7, 27.88], [-5.44, -0.36, 39.08], [-3.88, 1.18, 39.31], [-3.88, 4.27, 36.93], [-5.44, -0.36, 37.01], [-5.44, -0.36, 34.75], [-7.0, 4.26, 34.75], [-3.88, 4.27, 32.47], [-5.44, -0.36, 32.56], [-5.44, -0.41, 30.35], [-3.87, 4.27, 30.24], [-3.86, 4.26, 28.07], [-5.44, -0.37, 28.07], [-8.56, 2.73, 39.08], [-7.0, 4.27, 39.31], [-7.0, 1.18, 36.93], [-8.56, 2.72, 37.01], [-8.56, 2.72, 34.75], [-10.12, 1.18, 34.75], [-7.0, 1.18, 32.48], [-8.56, 2.72, 32.54], [-8.58, 2.76, 30.31], [-7.0, 1.19, 30.29], [-6.99, 1.18, 28.25], [-8.55, 2.75, 27.99], [-8.56, -0.36, 39.08], [-7.0, 1.18, 39.31], [-7.0, 4.27, 36.93], [-8.56, -0.36, 37.01], [-8.56, -0.36, 34.75], [-10.12, -1.91, 34.75], [-7.0, 4.27, 32.47], [-8.57, -0.36, 32.55], [-8.57, -0.39, 30.32], [-7.01, 4.27, 30.25], [-7.0, 4.28, 28.08], [-8.53, -0.36, 27.97], [-11.67, 2.73, 39.08], [-10.11, -1.9, 39.31], [-10.12, 1.18, 36.93], [-11.68, 2.72, 37.01], [-11.68, 2.72, 34.75], [-0.77, 4.26, 34.75], [-10.12, 1.18, 32.49], [-11.68, 2.72, 32.55], [-11.68, 2.73, 30.32], [-10.11, 1.19, 30.28], [-10.06, 1.2, 28.12], [-11.69, 2.74, 28.03], [-11.67, -0.36, 39.08], [-10.11, 1.18, 39.31], [-10.12, -1.9, 36.93], [-11.68, -0.36, 37.01], [-11.68, -0.36, 34.75], [-0.77, 1.18, 34.75], [-10.12, -1.9, 32.46], [-11.68, -0.36, 32.55], [-11.67, -0.36, 30.33], [-10.14, -1.9, 30.24], [-10.16, -1.88, 28.1], [-11.66, -0.35, 28.04], [-2.32, -0.36, 39.08], [-0.76, 1.18, 39.31], [-0.77, 4.27, 36.93], [-2.33, -0.36, 37.01], [-2.33, -0.36, 34.75], [-3.88, 4.26, 34.75], [-0.77, 4.27, 32.46], [-2.32, -0.36, 32.54], [-2.32, -0.38, 30.31], [-0.75, 4.27, 30.23], [-0.7, 4.28, 28.1], [-2.35, -0.37, 27.96], [-2.32, 2.73, 39.08], [-0.76, 4.27, 39.31], [-0.77, 1.18, 36.93], [-2.33, 2.72, 37.01], [-2.33, 2.72, 34.75], [-3.88, 1.18, 34.75], [-0.77, 1.18, 32.48], [-2.33, 2.72, 32.54], [-2.31, 2.75, 30.3], [-0.78, 1.18, 30.26], [-0.83, 1.19, 28.09], [-2.33, 2.74, 27.98]], "relaxed_positions_A": [[-10.69, 2.06, 6.77], [-10.69, -0.01, 7.56], [-8.9, 1.03, 8.3], [-10.69, -0.0, 9.7], [-8.91, 1.03, 10.44], [-10.69, 2.06, 11.17], [-8.91, 1.03, 12.64], [-10.69, 2.06, 13.36], [-10.69, 0.0, 14.09], [-10.69, 2.06, 15.54], [-10.69, 0.0, 16.27], [-8.91, 1.03, 17.0], [-10.69, 0.0, 18.45], [-8.91, 1.03, 19.18], [-10.69, 2.06, 19.91], [-8.9, 1.07, 21.45], [-10.71, 2.02, 22.06], [-10.73, -0.11, 22.8], [-10.69, 2.07, 24.12], [-10.82, -0.04, 24.95], [-9.89, 1.28, 26.13], [-7.12, 2.06, 6.77], [-7.13, -0.01, 7.56], [-5.34, 1.03, 8.3], [-7.12, -0.0, 9.7], [-5.35, 1.03, 10.44], [-7.12, 2.06, 11.17], [-5.34, 1.03, 12.64], [-7.12, 2.06, 13.36], [-7.12, 0.0, 14.09], [-7.12, 2.06, 15.54], [-7.12, 0.0, 16.27], [-5.34, 1.03, 17.0], [-7.12, 0.0, 18.45], [-5.34, 1.03, 19.18], [-7.12, 2.06, 19.91], [-5.36, 1.04, 21.29], [-7.11, 2.09, 22.05], [-7.07, 0.11, 22.93], [-7.37, 1.72, 25.38], [-6.93, -0.19, 24.97], [-5.13, 0.88, 25.53], [-8.9, -1.03, 6.77], [-8.91, 3.08, 7.56], [-7.12, 4.11, 8.3], [-8.91, 3.08, 9.7], [-7.13, 4.11, 10.44], [-8.91, -1.03, 11.17], [-7.12, 4.11, 12.64], [-8.91, -1.03, 13.36], [-8.91, 3.09, 14.09], [-8.91, -1.03, 15.54], [-8.91, 3.09, 16.27], [-7.12, 4.11, 17.0], [-8.91, 3.09, 18.45], [-7.12, 4.11, 19.18], [-8.91, -1.03, 19.91], [-7.07, 4.12, 21.41], [-8.91, -1.05, 22.27], [-8.54, 3.16, 23.21], [-8.91, -0.7, 24.4], [-9.01, 2.94, 25.31], [-7.13, 4.14, 25.85], [-3.56, 2.06, 6.77], [-3.57, -0.01, 7.56], [-1.78, 1.03, 8.3], [-3.56, -0.0, 9.7], [-1.79, 1.03, 10.44], [-3.56, 2.06, 11.17], [-1.78, 1.03, 12.64], [-3.56, 2.06, 13.36], [-3.56, 0.0, 14.09], [-3.56, 2.06, 15.54], [-3.56, 0.0, 16.27], [-1.78, 1.03, 17.0], [-3.56, 0.0, 18.45], [-1.78, 1.03, 19.18], [-3.56, 2.06, 19.91], [-1.83, 0.98, 21.36], [-3.55, 2.08, 22.22], [-3.63, -0.0, 22.79], [-3.12, 1.91, 24.33], [-3.59, -0.2, 24.85], [-1.2, 1.03, 26.07], [-5.34, -1.03, 6.77], [-5.35, 3.08, 7.56], [-3.56, 4.11, 8.3], [-5.34, 3.08, 9.7], [-3.57, 4.11, 10.44], [-5.34, -1.03, 11.17], [-3.56, 4.11, 12.64], [-5.34, -1.03, 13.36], [-5.34, 3.09, 14.09], [-5.34, -1.03, 15.54], [-5.34, 3.09, 16.27], [-3.56, 4.11, 17.0], [-5.34, 3.09, 18.45], [-3.56, 4.11, 19.18], [-5.34, -1.03, 19.91], [-3.81, 4.05, 21.46], [-5.37, -0.9, 22.02], [-5.5, 2.55, 23.26], [-5.31, -1.28, 24.17], [-5.44, 2.92, 25.37], [-3.68, 4.1, 25.87], [-12.47, -1.03, 6.77], [-0.0, 6.16, 7.56], [-10.69, -2.06, 8.3], [-12.47, 3.08, 9.7], [-10.69, -2.06, 10.44], [-0.0, 2.06, 11.17], [-10.69, -2.06, 12.64], [0.0, 2.06, 13.36], [0.0, 0.0, 14.09], [0.0, 2.06, 15.54], [0.0, 0.0, 16.27], [-10.69, -2.06, 17.0], [0.0, 0.0, 18.45], [-10.69, -2.06, 19.18], [0.0, 2.06, 19.91], [-10.5, -2.18, 21.44], [-0.11, 2.1, 22.13], [-0.04, 0.06, 22.82], [-12.63, -0.87, 24.23], [-12.45, 3.02, 24.93], [-10.69, -2.02, 25.77], [-1.78, 5.14, 6.77], [-1.78, 3.08, 7.56], [-12.47, 1.03, 8.3], [-1.78, 3.08, 9.7], [-0.01, 4.11, 10.44], [-1.78, 5.14, 11.17], [0.0, 4.11, 12.64], [-1.78, 5.14, 13.36], [-1.78, 3.09, 14.09], [-1.78, 5.14, 15.54], [-1.78, 3.09, 16.27], [0.0, 4.11, 17.0], [-1.78, 3.09, 18.45], [0.0, 4.11, 19.18], [-1.78, 5.14, 19.91], [-12.4, 1.1, 21.37], [-1.77, 5.16, 22.11], [-1.81, 3.14, 22.47], [-1.79, 5.14, 24.23], [-1.82, 2.93, 25.56], [-0.2, 4.24, 25.89], [-5.46, 2.76, 39.08], [-3.9, 4.3, 39.31], [-3.91, 1.21, 36.93], [-5.46, 2.76, 37.01], [-5.46, 2.76, 34.75], [-7.02, 1.21, 34.75], [-3.91, 1.21, 32.45], [-5.46, 2.75, 32.51], [-5.47, 2.79, 30.26], [-3.9, 1.21, 30.25], [-3.92, 1.2, 28.18], [-5.46, 2.74, 27.82], [-5.46, -0.32, 39.08], [-3.9, 1.22, 39.31], [-3.91, 4.3, 36.93], [-5.46, -0.33, 37.01], [-5.46, -0.33, 34.75], [-7.02, 4.3, 34.75], [-3.91, 4.29, 32.47], [-5.46, -0.33, 32.53], [-5.47, -0.36, 30.28], [-3.9, 4.29, 30.26], [-3.89, 4.32, 28.09], [-5.47, -0.33, 27.99], [-8.58, 2.76, 39.08], [-7.02, 4.3, 39.31], [-7.02, 1.21, 36.93], [-8.58, 2.76, 37.01], [-8.58, 2.76, 34.75], [-10.14, 1.21, 34.75], [-7.02, 1.22, 32.45], [-8.58, 2.76, 32.53], [-8.6, 2.77, 30.29], [-7.02, 1.21, 30.26], [-7.05, 1.23, 28.17], [-8.6, 2.79, 27.96], [-8.58, -0.32, 39.08], [-7.02, 1.22, 39.31], [-7.02, 4.3, 36.93], [-8.58, -0.33, 37.01], [-8.58, -0.33, 34.75], [-10.14, -1.87, 34.75], [-7.02, 4.3, 32.47], [-8.58, -0.33, 32.54], [-8.58, -0.34, 30.3], [-7.04, 4.3, 30.26], [-7.03, 4.32, 28.09], [-8.57, -0.33, 28.0], [-11.69, 2.76, 39.08], [-10.14, -1.87, 39.31], [-10.14, 1.21, 36.93], [-11.7, 2.76, 37.01], [-11.7, 2.76, 34.75], [-0.79, 4.3, 34.75], [-10.14, 1.22, 32.49], [-11.7, 2.76, 32.55], [-11.71, 2.76, 30.32], [-10.13, 1.22, 30.32], [-10.13, 1.21, 28.16], [-11.7, 2.76, 28.08], [-11.69, -0.32, 39.08], [-10.14, 1.22, 39.31], [-10.14, -1.87, 36.93], [-11.7, -0.33, 37.01], [-11.7, -0.33, 34.75], [-0.79, 1.21, 34.75], [-10.13, -1.87, 32.49], [-11.7, -0.33, 32.55], [-11.69, -0.32, 30.31], [-10.15, -1.87, 30.28], [-10.17, -1.86, 28.15], [-11.69, -0.34, 28.04], [-2.34, -0.32, 39.08], [-0.78, 1.22, 39.31], [-0.79, 4.3, 36.93], [-2.35, -0.33, 37.01], [-2.35, -0.33, 34.75], [-3.9, 4.3, 34.75], [-0.79, 4.3, 32.49], [-2.35, -0.33, 32.54], [-2.35, -0.36, 30.29], [-0.78, 4.3, 30.3], [-0.73, 4.31, 28.15], [-2.36, -0.34, 28.02], [-2.34, 2.76, 39.08], [-0.78, 4.3, 39.31], [-0.79, 1.21, 36.93], [-2.35, 2.76, 37.01], [-2.35, 2.76, 34.75], [-3.9, 1.21, 34.75], [-0.79, 1.21, 32.48], [-2.35, 2.75, 32.52], [-2.33, 2.78, 30.25], [-0.8, 1.21, 30.3], [-0.78, 1.19, 28.16], [-2.32, 2.75, 27.87]], "largest_force_eV_per_A": 0.068}, "notes_on_the_results": {"known_limit": "Against measurements of liquid metals on crystals with a gap, this method's works of separation did worse than predicting no change. They are those of ideal, clean faces, and can be many times the measured ones, above all on diamond, SiC and nitrides. Our DFT code often warns that a k-mesh, which is shifted off Γ, lacks the crystal's symmetry. For 107 bulk crystals with that warning, the HSE06 gaps were within 0.1 eV of VASP's. Its effect on the slabs is untested. "}, "run_times": ["structure search with the learned potential PET-MAD and D3 (243 atoms): 900 s on 16 vCPUs (AMD EPYC).", "r²SCAN+rVV10 potentials and edges of a bulk crystal in our DFT code (3 atoms): 7 s on 16 vCPUs (Intel Xeon).", "HSE06 band edges of a bulk crystal in our DFT code (3 atoms): 8 s on 16 vCPUs (Intel Xeon).", "r²SCAN+rVV10 relaxation of a slab in our DFT code, 4 runs (96 to 243 atoms): 173 to 3,804 s each on 16 vCPUs (AMD EPYC, Intel Xeon).", "r²SCAN+rVV10 single point of a slab in our DFT code (243 atoms): 610 s on 60 vCPUs (AMD EPYC).", "r²SCAN+rVV10 single point of a slab in our DFT code, 2 runs (96 to 147 atoms): 111 to 434 s each on 16 vCPUs (AMD EPYC)."]}